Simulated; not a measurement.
{"material": "P6₃/mmc Co(0001) on Fm-3m CeO₂(111)", "family": "metals on semiconductors and insulators", "design": {"substrate": "CeO2", "film": "Co", "fit": 1}, "method": "Our DFT code. r²SCAN+rVV10 with PAW at 480 eV and a dipole correction, on two stoichiometric slabs that meet at one interface, in vacuum. A metal's slab is about 12 Å thick, and another's about 18 to 22 Å, or less in the densest crystals. The learned potential PET-MAD, with D3, thins the strained film, relaxes each slab's far face, and searches the placings of a few stored endings. It moves a magnetic metal, and some other magnets, only as a whole, and those thin as a usual metal does. For up to three pairs of endings, DFT then relaxes up to 6 Å on each side of the interface, with the rest of the film rigid, and the same atoms of each slab alone. The values are those of the pair with the highest work of separation less the cost of its two cuts, which is the potential's less what the bare slabs gain in DFT. Band edges are the unstrained bulk crystals' in HSE06, plus spin–orbit shifts from r²SCAN in VASP where an element is as heavy as Cu (in a magnet, only with Se, Br, Te or I). They are lined up by the atoms' potentials in each slab's middle, and followed to the interface along any field there. Where a metal's carriers enter r²SCAN's own bands, they are read just behind the relaxed atoms. The crystals were relaxed once beforehand in VASP's r²SCAN+rVV10, and PET-MAD ranked their faces.", "check_against_measurements": {"summary": "The barriers were compared with published measurements on 249 pairs, whatever face was measured and with a pair's two barriers related by its measured gap, and were 0.45 eV off for electrons and 0.53 for holes (root mean square), with the largest misses on wide gaps. Their differences between two substrates under one metal beat predicting none, though for electrons only narrowly without the gaps of over 5 eV, but those between two metals on one substrate didn't: they were 0.44 eV off against 0.38, though 70% of those measured at 0.2 eV or more had the right sign. The works were compared with those of 62 pairs, mostly from liquid drops on ceramics or glass and then raised by 28% (the median by which the solid metals' calculated surface energies exceed their liquids' measured surface tensions), and were 0.76 J/m² too high on average, most of all on nitrides, SiC and diamond, and their differences were worse than predicting none (1.04 against 0.54 J/m²). The dipole is unchecked. Where two metals' barriers were calculated to differ by 0.65 eV or more, the measured difference was typically a third of that, so a ranking of metals is the calculation's, and may not hold in real contacts. The 25 electron barriers that were calculated at 0.6 eV or less, with 1.5 eV or more for holes, were 0.5 eV too low on average. About a fifth of the library was added after this comparison: most of its magnets, ordered alloys and semimetals, every crystal of over 24 atoms, and those with Pr, Nd or a noble gas. Eleven electron barriers with those metals, seven of them Cr's, were then 0.77 eV off, or 0.43 without Cr on BN, which was 2.2 eV too low. Three more were stopped unfinished.", "properties": {"electron barrier": {"bar": "missed, with an error in a change of substrate of 0.63 eV, against a bar of 0.40 and 1.31 for predicting no change", "least_change_taken_as_resolved": "0.65 eV"}, "hole barrier": {"bar": "missed, with an error in a change of substrate of 0.80 eV, against a bar of 0.40 and 1.71 for predicting no change", "least_change_taken_as_resolved": "0.8 eV"}}, "failed": {"a barrier's change between two metals on one substrate": "an error of 0.44 eV, against a bar of 0.40 and 0.38 for predicting no change", "work of separation": "an error in a change of 1.04 J/m², against a bar of 0.45 and 0.54 for predicting no change"}}, "known_limit": "Against measurements of liquid metals on crystals with a gap, this method's works of separation did worse than predicting no change. They are those of ideal, clean faces, and can be many times the measured ones, above all on diamond, SiC and nitrides.", "no_result": "The electrons did not reach self-consistency.", "run_times": ["structure search with the learned potential PET-MAD and D3 (96 atoms): 150 s on 16 vCPUs (AMD EPYC).", "r²SCAN+rVV10 potentials and edges of a bulk crystal in our DFT code (3 atoms): 14 s on 16 vCPUs (AMD EPYC).", "HSE06 band edges of a bulk crystal in our DFT code (3 atoms): 74 s on 16 vCPUs (AMD EPYC).", "r²SCAN+rVV10 relaxation of a slab in our DFT code (54 atoms): 330 s on 16 vCPUs (AMD EPYC).", "r²SCAN+rVV10 relaxation of a slab in our DFT code (42 atoms): 95 s on 16 vCPUs (Intel Xeon)."]}